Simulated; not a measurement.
{"reaction": "MoH3Cl + SiH4 → MoH4 + SiH3Cl", "what": "Exchange of ligands in the gas: Cl on Mo changes places with H on the Si of SiH4.", "about": "One reaction of two uncharged molecules in the gas. The first is a precursor for atomic layer or chemical vapour deposition, a fragment of one or the product of its earlier exchanges, and the other a co-reactant, etchant, by-product or radical that it may meet. Such reactions run where doses overlap, and are only analogues of those on a surface. The reaction was listed by rule, so the same pair may react faster in another way, and its molecules may never have been made. Each is taken as a monomer, though some, such as BH3 and many of Al's, dimerise. Formulas show which atoms are joined, and no multiple bonds.", "method": {"program": "PySCF 2.15.1, in Gaussian basis sets with density fitting. Elements beyond Kr have scalar-relativistic core potentials, and lighter ones no relativity.", "search": "The learned potential OrbMol-v2 searched each molecule's shapes, conformers and spins. It sought the path from random guesses with the bonds half made, and by drawing the free molecules together, and followed each saddle down on both sides. Isomers of one complex are taken to interconvert freely.", "structures": "The lowest few forms of each molecule and the lowest path's saddles were relaxed in ωB97X-D3(BJ), in def2-TZVP with def2-SVP on C and H. So were that path's intermediates, and the reactants' complex and the deepest one where the potential binds them by over 34 kJ/mol, in one whole spin. That functional also gave the harmonic vibrations (by finite differences), the dipoles, the Mayer bond orders and the Hirshfeld charges, whose free atoms are spherical, spin-restricted Hartree–Fock ones.", "energies": "Single points on those structures in def2-TZVPD, with no counterpoise correction. ωB97M-V is the main method, and each molecule has the spin that is lowest in it. Open shells are unrestricted, and so is a singlet saddle, pair's complex or molecule with a partly filled d shell, where ωB97X-D3(BJ) finds that lower. Those states were tested for stability only in that functional, from which the others start. The d⁰ molecules of Cr, Ru and Os were tested too, unless a doubt says otherwise, but are taken as open shells only where all four functionals prefer that by 8 kJ/mol or more, since exact exchange favours it. Other singlet molecules are restricted and untested. r²SCAN has no exact exchange, and usually puts barriers too low. Spin–orbit coupling is left out, but for the levels of free O, OH and halogen atoms, which are from separate first-order PBE0 runs in our DFT code.", "CCSD(T)": "On restricted Hartree–Fock orbitals with a frozen core, in def2-TZVPP, plus MP2's change on going to def2-QZVPP. It isn't extrapolated to a complete basis. Transition metals' outer s and p shells, and the d shells of Ga to Br and In to I, are correlated in these valence bases with no counterpoise correction, which overbinds their saddles and complexes (by up to 26 kJ/mol, or 39%, in a few tests in MP2).", "thermal_terms": "Ideal gases at 1 bar, of rigid rotors with unscaled harmonic vibrations, each in one conformer. The entropy of modes under about 100 cm⁻¹ is damped by Grimme's formula. All the methods share these terms.", "rates": "Transition-state theory from the free reactants over each saddle, with Eckart's tunnelling. That is in series with their meeting, as hard spheres 5 Å across, and with the products' parting, by detailed balance with such a meeting (or for a single product, with its falling apart at kT/h). They're forward rates, in the limit of high pressure, with any complex in a steady state. An error of 10 kJ/mol changes one eightfold at 300 °C. The shared entropies' error can be tenfold too, and isn't in the spread."}, "known_errors": ["Against measurements on small molecules, ωB97M-V missed three of our five marks. Its reaction enthalpies are off by 7 kJ/mol on average (8%) in 27 cases with no transition metal, which passed, and by 20 (24%) in 14 with one, which missed. Its 16 rates of abstraction are off threefold on average, which passed. Its 12 other rates are off twentyfold, and their changes between like cases by 106%, which missed. The worst are its only two of transition metals: Ti(NMe2)4 with NH3 is ten million times too slow, for no known reason, and Fe(CO)4 with H2, which changes spin, 20,000 times too fast. Its 20 activation energies are off by 7 kJ/mol (42%), which missed. In that order CCSD(T), which lacks that Ti case, is off by 6%, 16%, elevenfold, eightfold and 21%. Four more cases have no calculated rate. Nearly all the rates are of silanes and germanes, and none is of Mo, W, Ru, Rh or Ir, nor of an exchange between centres, a silylation, an addition to an oxo or a transfer of O.", "In 47 random cases with a rate, most of them small, a separate search from other random starts gave one over ten times higher in 1 (2%), by 300,000 times, and over ten times lower in 2.", "DFT refines only the potential's lowest saddle for a stage, unless that fails. "], "molecules": {"MoH3Cl": {"spin": "triplet", "other_spins_over_it_kJ_mol": {"singlet, as one determinant that mixes spins (⟨S²⟩ is 1.00 in ωB97M-V), so the pure spin's gap can be twice this": {"ωB97M-V": 42.6, "PW6B95-D3(BJ)": 40.9, "PBE0-D3(BJ)": 44.8, "r²SCAN-D4": 52.2}}, "reacting_bonds": ["Mo–Cl 2.23 Å, order 1.09"], "charges_e": ["Mo +0.55"], "dipole_D": 1.0, "symmetry_number": 3}, "SiH4": {"spin": "singlet", "reacting_bonds": ["Si–H 1.48 Å, order 0.96"], "charges_e": ["Si +0.29"], "dipole_D": 0.0, "symmetry_number": 12}, "MoH4": {"spin": "triplet", "reacting_bonds": ["Mo–H 1.69 Å, order 0.98"], "charges_e": ["Mo +0.55"], "dipole_D": 0.0, "symmetry_number": 12}, "SiH3Cl": {"spin": "singlet", "reacting_bonds": ["Si–Cl 2.05 Å, order 1.13"], "charges_e": ["Si +0.34"], "dipole_D": 1.34, "symmetry_number": 3}}, "reaction_enthalpy_at_298_K_kJ_mol": {"ωB97M-V": 70.2, "PW6B95-D3(BJ)": 74.5, "PBE0-D3(BJ)": 72.0, "r²SCAN-D4": 74.8, "CCSD(T)": 77.4, "range": "7.2 kJ/mol, 10% of their mean size", "signs": "agree"}, "of_which_zero_point_kJ_mol": -0.9, "reaction_entropy_at_298_K_J_mol_K": -2.6, "ωB97M-V_reaction_free_energy_at_1_bar_kJ_mol": {"100 °C": 71.2, "200 °C": 71.5, "300 °C": 71.8, "400 °C": 72.1}, "paths": [{"whole_spin": "triplet", "tries": 192, "path": "The lowest found. A lower one may exist.", "stages": [{"saddle_between": "the reactants' complex and the products' complex, by descents in DFT", "imaginary_mode_cm-1": "265i", "enthalpy_over_the_free_reactants_at_298_K_kJ_mol": {"ωB97M-V": 66.9, "PW6B95-D3(BJ)": 60.9, "PBE0-D3(BJ)": 52.6, "r²SCAN-D4": 63.4, "CCSD(T)": 60.0, "range": "14.3 kJ/mol, 24% of their mean size", "signs": "agree"}, "of_which_zero_point_kJ_mol": 6.9, "entropy_at_298_K_J_mol_K": -133.1, "parting": ["Mo–Cl 2.47 Å, order 0.54", "Si–H 1.70 Å, order 0.46"], "forming": ["Mo–H 1.75 Å, order 0.48", "Si–Cl 2.43 Å, order 0.57"], "other_bonds_between_the_two": ["Mo–Si 2.54 Å, order 0.50", "Mo–H 2.18 Å, order 0.16"], "charge_on_the_first_reactants_atoms_e": -0.09, "spin_on_them": 1.89, "structure_Å": "Mo 0.00 0.00 0.00; Cl -1.90 1.15 1.07; H 0.85 -1.42 0.03; H -0.88 -0.84 -1.18; H 1.54 -0.03 -0.71; Si -0.26 0.10 2.52; H 1.01 0.62 1.83; H -0.70 1.16 3.46; H -0.01 -1.08 3.39; H -0.43 -1.07 1.31"}], "lowest_complexes_found": [{"what": "the reactants' complex", "enthalpy_over_the_free_reactants_at_298_K_kJ_mol": {"ωB97M-V": -56.4, "PW6B95-D3(BJ)": -62.1, "PBE0-D3(BJ)": -70.5, "r²SCAN-D4": -65.4, "range": "14.1 kJ/mol, 22% of their mean size", "signs": "agree"}, "entropy_at_298_K_J_mol_K": -126.2, "parting": ["Mo–Cl 2.27 Å, order 1.01", "Si–H 1.57 Å, order 0.57"], "forming": ["Mo–H 1.83 Å, order 0.35", "Si–Cl 4.87 Å, order 0.03"], "other_bonds_between_the_two": ["Mo–Si 2.70 Å, order 0.49"], "charge_on_the_first_reactants_atoms_e": -0.06, "spin_on_them": 1.86}]}], "rates": {"°C": [100, 200, 300, 400], "log10_rate_constant_cm3_per_molecule_and_s": {"ωB97M-V": [-22.7, -20.5, -19.1, -18.0], "PW6B95-D3(BJ)": [-21.9, -19.9, -18.5, -17.6], "PBE0-D3(BJ)": [-20.8, -19.0, -17.8, -16.9], "r²SCAN-D4": [-22.2, -20.2, -18.8, -17.8], "CCSD(T)": [-21.8, -19.8, -18.5, -17.5], "range": [1.9, 1.5, 1.3, 1.1]}, "ωB97M-V_log10_chance_per_collision": [-13.4, -11.2, -9.8, -8.8], "ωB97M-V_limited_at_300_°C_by": "a saddle", "ωB97M-V_tunnelling_factor_at_the_highest_saddle": [1.0, 1.0, 1.0, 1.0]}, "run_times": ["search over shapes, conformers and spins, with the learned potential OrbMol-v2, 4 runs (5 atoms): 12 to 19 s each on 4 vCPUs (AMD EPYC, Intel Xeon).", "ωB97X-D3(BJ) relaxations and vibrations, and single points in four functionals, in PySCF, 2 runs (5 atoms): 248 to 514 s each on 16 vCPUs (AMD EPYC).", "ωB97X-D3(BJ) relaxations and vibrations, and single points in four functionals, in PySCF, 2 runs (5 atoms): 24 to 37 s each on 4 vCPUs (AMD EPYC).", "search for a reaction's path, with the learned potential OrbMol-v2, 2 runs (10 atoms): 241 to 311 s each on 16 vCPUs (AMD EPYC).", "ωB97X-D3(BJ) saddle search and vibrations, and single points in four functionals, in PySCF (10 atoms): 1,099 s on 8 vCPUs (AMD EPYC).", "ωB97X-D3(BJ) relaxation of a complex, its vibrations, and single points in four functionals, in PySCF (10 atoms): 447 s on 8 vCPUs (AMD EPYC).", "CCSD(T) in a triple-zeta basis, and MP2 in that and a quadruple-zeta one, in PySCF (10 atoms): 1,180 s on 16 vCPUs (AMD EPYC).", "CCSD(T) in a triple-zeta basis, and MP2 in that and a quadruple-zeta one, in PySCF, 4 runs (5 atoms): 24 to 360 s each on 4 vCPUs (AMD EPYC)."]}